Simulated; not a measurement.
{"formula": "Zr2Cu3", "space_group": "P4/nmm", "property": "Bader charges", "method": {"name": "r²SCAN, with Bader's analysis of the density", "program": "our DFT code", "known_error": "In our tests on over 100 crystals, our DFT code's and VASP's mean charges of an element differed by 0.01 e in the median, and by about 0.3 e at most, in perchlorates, where our DFT code's match a calculation with all the electrons."}, "notes": ["Sites are numbered by element in the order of the structure's list, and are given only where an element's atoms differ by 0.05 e or more.", "A Bader charge is not an oxidation state: in a salt it's usually smaller, and in an alloy it also counts how the atoms share the space.", "Our own script averages the atoms' charges, and gives any maximum of the density on a bond between two like atoms of a non-metal or metalloid to those atoms.", "Electrons between the atoms, as in an electride, count as an atom's unless the density has a maximum there."], "caution": "The crystal's structure or ground state is in some doubt; see the notes after the results.", "structure": {"origin_choice": 2, "cell": {"a": 3.298, "c": 14.816}, "sites": [["Zr", "2c", 0.25, 0.25, 0.0687], ["Zr", "2c", 0.25, 0.25, 0.6431], ["Cu", "2c", 0.25, 0.25, 0.2555], ["Cu", "2c", 0.25, 0.25, 0.4599], ["Cu", "2c", 0.25, 0.25, 0.8261]], "relaxed_in": "r²SCAN", "starting_structure": "a guess, made by putting other elements into another crystal's structure, and relaxing or resizing it with learned potentials"}, "values": {"mean_charges_e": {"Zr": 1.14, "Cu": -0.71}, "charges_of_unlike_sites_e": {"Zr1": 0.89, "Zr2": 1.39, "Cu1": -0.7, "Cu2": -0.69, "Cu3": -0.74}, "mean_basin_volumes_Å3": {"Zr": 15.9, "Cu": 16.0}, "electrons_outside_the_atoms_per_formula_unit": 0.15}, "ground_state": {"method": "r²SCAN", "program": "our DFT code", "energy_above_hull_meV_per_atom": 59, "magnetic_order": "antiferromagnetic", "kind_of_order_is_decided_in_this_method": false}, "notes_on_the_results": {"notes": ["The density has maxima away from the nuclei, whose 0.15 electrons per formula unit belong to no atom.", "The remaining notes are on the crystal's structure and ground state.", "Learned potentials relaxed some other structures of this formula and put them higher, and DFT didn't calculate them, so one may still be lower.", "The magnetic order is undecided, since the lowest states are too close to rank with confidence. DFT often gives a metal weak moments that the real one lacks, so this one's may not be real."]}, "run_times": {"this_property": ["Our DFT code, r²SCAN single point with Bader charges (10 atoms, 576 k-points, spin-polarised): 54 s on 16 vCPUs (AMD EPYC)."]}}